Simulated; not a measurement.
{"series": "Adsorption of Si(OEt)4 on bixbyite In₂O₃(111)", "what_changes": "how the surface is ended", "about": "These values are gathered from the members' own records, and the series may have further members that aren't given here. A pair of members is compared in the methods that have both. The methods disagree on it if two put it in opposite orders, each by more than any stated margin, and it's otherwise too close to tell if one is within that margin. Signs are counted likewise. A percentage is null where the mean size is within the margin. Agreement between methods doesn't show that they're right.", "quantities": [{"quantity": "adsorption energy, in eV", "methods_and_checks": ["Plane-wave PAW DFT, with one adsorbate in a periodic slab's cell. A learned potential proposed the poses, r²SCAN+rVV10 relaxed the best, and the other functionals took its lowest structure, which they relaxed again on metals and left as it was elsewhere, so another form may be lower in them. Each value is for the lowest structure found in which the adsorbate stays whole, counted from the clean slab and the free adsorbate, and is negative for binding. A member that reacted in every start, or in effect in its lowest structure, is missing. Reactions weren't searched for and no barrier was calculated, so a member with no remark on a lower product may be only metastable too. Members can also differ in their cell, as each one's coverage shows, and unlike surfaces in their slab's thickness and in how fully they're ended."], "members": [{"member": "bare bixbyite In₂O₃(111)", "note": "0.6 per nm²; Si bonded to the surface's O at 1.77 Å; its class is unchecked against measurements", "r²SCAN+rVV10": -2.36, "rev-vdW-DF2": -1.75, "RPBE-D3": -1.42, "HSE06-D3": -2.39, "ωB97M-V": -2.42}, {"member": "fluorinated bixbyite In₂O₃(111), with 3.4 bridging F per nm²", "note": "0.6 per nm²; Si bonded to the surface's O at 1.78 Å, with 3 In–F bonds of the slab opened; its class is unchecked against measurements", "r²SCAN+rVV10": -2.28, "rev-vdW-DF2": -1.65, "RPBE-D3": -1.23, "HSE06-D3": -2.17, "ωB97M-V": -2.26}, {"member": "hydroxylated bixbyite In₂O₃(111), with 3.4 bridging OH per nm²", "note": "0.6 per nm²; Si bonded to the surface's O at 1.79 Å; its class is unchecked against measurements", "r²SCAN+rVV10": -2.01, "rev-vdW-DF2": -1.4, "RPBE-D3": -1.06, "HSE06-D3": -1.96, "ωB97M-V": -2.08}], "agreement": {"margin": 0.05, "all methods": {"on_each_member's_sign": {"agree": 3, "disagree": 0}, "on_each_pair's_order": {"agree": 3, "disagree": 0}}, "rev-vdW-DF2 against r²SCAN+rVV10": {"on_each_member's_sign": {"agree": 3, "disagree": 0}, "on_each_pair's_order": {"agree": 3, "disagree": 0}, "mean_difference": 0.617, "mean_absolute_difference_as_percent_of_the_mean_size": 27.8, "mean_absolute_difference_in_changes_between_members_as_percent_of_their_mean_size": 5.7}, "RPBE-D3 against r²SCAN+rVV10": {"on_each_member's_sign": {"agree": 3, "disagree": 0}, "on_each_pair's_order": {"agree": 3, "disagree": 0}, "mean_difference": 0.98, "mean_absolute_difference_as_percent_of_the_mean_size": 44.2, "mean_absolute_difference_in_changes_between_members_as_percent_of_their_mean_size": 31.4}, "HSE06-D3 against r²SCAN+rVV10": {"on_each_member's_sign": {"agree": 3, "disagree": 0}, "on_each_pair's_order": {"agree": 3, "disagree": 0}, "mean_difference": 0.0433, "mean_absolute_difference_as_percent_of_the_mean_size": 2.9, "mean_absolute_difference_in_changes_between_members_as_percent_of_their_mean_size": 40.0}, "ωB97M-V against r²SCAN+rVV10": {"on_each_member's_sign": {"agree": 3, "disagree": 0}, "on_each_pair's_order": {"agree": 3, "disagree": 0}, "mean_difference": -0.0367, "mean_absolute_difference_as_percent_of_the_mean_size": 2.3, "mean_absolute_difference_in_changes_between_members_as_percent_of_their_mean_size": 25.7}}}]}